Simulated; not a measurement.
{"formula": "SnP2", "space_group": "Pa-3", "property": "electric field gradients and quadrupole couplings", "method": {"name": "r²SCAN", "program": "dft", "known_error": "In our tests on 74 crystals, 83 quadrupole couplings of various elements lay typically 10% from the measured ones, and within 25% four times in five, though small ones can be far off."}, "notes": ["The gradients are for atoms at rest. Vzz is the tensor's principal value of largest size.", "Spin–orbit coupling is left out, which can move the gradients at and beside Sn. In our tests it moved some heavy elements' by next to nothing, and Bi's in Bi₂Se₃ by over half."], "values": {"sites": {"Sn": {"Vzz_1e21_V_per_m2": 0.0}, "P": {"Vzz_1e21_V_per_m2": 3.78, "asymmetry": 0.0, "Vzz_axis": "along ⟨111⟩ (towards a neighbouring P)"}}}, "structure": {"cell": {"a": 6.322}, "sites": [["Sn", "4a", 0, 0, 0], ["P", "8c", 0.4023, 0.4023, 0.4023]], "relaxed_in": "r²SCAN", "starting_structure": "a guess, made by putting other elements into another crystal's structure, and relaxing or resizing it with learned potentials"}, "ground_state": {"method": "r²SCAN", "program": "dft", "energy_above_hull_meV_per_atom": 0, "magnetic_order": "none"}, "notes_on_the_results": {"notes": ["Among the atoms of P, Vzz lies along 4 different directions.", "By Löwdin's projections, P's p orbital along the axis of Vzz holds 1.03 electrons, and the two across it 1.28 each on average. These counts move charge from anions to cations, so they compare only between sites with like neighbours, and to about 0.03 electron. In our tests such counts followed large changes of a gradient, but not always those of about 10%.", "At Sn, Vzz is under 0.005 in size, and is counted as zero."]}, "run_times": {"this_property": ["r²SCAN single point with electric field gradients, 2 runs (12 atoms): 10 s (432 k-points) and 14 s (686 k-points) on 4 vCPUs (AMD EPYC).", "r²SCAN single point (12 atoms, 432 k-points): 15 s on 4 vCPUs (AMD EPYC).", "Together these used 2.6 vCPU-minutes."]}}